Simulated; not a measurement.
{"reaction": "RuCl4 + GeH4 → RuHCl3 + GeH3Cl", "what": "Exchange of ligands in the gas: Cl on Ru changes places with H on the Ge of GeH4.", "about": "One reaction of two uncharged molecules in the gas. The first is a precursor for atomic layer or chemical vapour deposition, a fragment of one or the product of its earlier exchanges, and the other a co-reactant, etchant, by-product or radical that it may meet. Such reactions run where doses overlap, and are only analogues of those on a surface. The reaction was listed by rule, so the same pair may react faster in another way, and its molecules may never have been made. Each is taken as a monomer, though some, such as BH3 and many of Al's, dimerise. Formulas show which atoms are joined, and no multiple bonds.", "method": {"program": "PySCF 2.15.1, in Gaussian basis sets with density fitting. Elements beyond Kr have scalar-relativistic core potentials, and lighter ones no relativity.", "search": "The learned potential OrbMol-v2 searched each molecule's shapes, conformers and spins. It sought the path from random guesses with the bonds half made, and by drawing the free molecules together, and followed each saddle down on both sides. Isomers of one complex are taken to interconvert freely.", "structures": "The lowest few forms of each molecule and the lowest path's saddles were relaxed in ωB97X-D3(BJ), in def2-TZVP with def2-SVP on C and H. So were that path's intermediates, and the reactants' complex and the deepest one where the potential binds them by over 34 kJ/mol, in one whole spin. That functional also gave the harmonic vibrations (by finite differences), the dipoles, the Mayer bond orders and the Hirshfeld charges, whose free atoms are spherical, spin-restricted Hartree–Fock ones.", "energies": "Single points on those structures in def2-TZVPD, with no counterpoise correction. ωB97M-V is the main method, and each molecule has the spin that is lowest in it. Open shells are unrestricted, and so is a singlet saddle, pair's complex or molecule with a partly filled d shell, where ωB97X-D3(BJ) finds that lower. Those states were tested for stability only in that functional, from which the others start. The d⁰ molecules of Cr, Ru and Os were tested too, unless a doubt says otherwise, but are taken as open shells only where all four functionals prefer that by 8 kJ/mol or more, since exact exchange favours it. Other singlet molecules are restricted and untested. r²SCAN has no exact exchange, and usually puts barriers too low. Spin–orbit coupling is left out, but for the levels of free O, OH and halogen atoms, which are from separate first-order PBE0 runs in our DFT code.", "CCSD(T)": "On restricted Hartree–Fock orbitals with a frozen core, in def2-TZVPP, plus MP2's change on going to def2-QZVPP. It isn't extrapolated to a complete basis. Transition metals' outer s and p shells, and the d shells of Ga to Br and In to I, are correlated in these valence bases with no counterpoise correction, which overbinds their saddles and complexes (by up to 26 kJ/mol, or 39%, in a few tests in MP2).", "thermal_terms": "Ideal gases at 1 bar, of rigid rotors with unscaled harmonic vibrations, each in one conformer. The entropy of modes under about 100 cm⁻¹ is damped by Grimme's formula. All the methods share these terms.", "rates": "Transition-state theory from the free reactants over each saddle, with Eckart's tunnelling. That is in series with their meeting, as hard spheres 5 Å across, and with the products' parting, by detailed balance with such a meeting (or for a single product, with its falling apart at kT/h). They're forward rates, in the limit of high pressure, with any complex in a steady state. An error of 10 kJ/mol changes one eightfold at 300 °C. The shared entropies' error can be tenfold too, and isn't in the spread."}, "known_errors": ["Against measurements on small molecules, ωB97M-V missed three of our five marks. Its reaction enthalpies are off by 7 kJ/mol on average (8%) in 27 cases with no transition metal, which passed, and by 20 (24%) in 14 with one, which missed. Its 16 rates of abstraction are off threefold on average, which passed. Its 12 other rates are off twentyfold, and their changes between like cases by 106%, which missed. The worst are its only two of transition metals: Ti(NMe2)4 with NH3 is ten million times too slow, for no known reason, and Fe(CO)4 with H2, which changes spin, 20,000 times too fast. Its 20 activation energies are off by 7 kJ/mol (42%), which missed. In that order CCSD(T), which lacks that Ti case, is off by 6%, 16%, elevenfold, eightfold and 21%. Four more cases have no calculated rate. Nearly all the rates are of silanes and germanes, and none is of Mo, W, Ru, Rh or Ir, nor of an exchange between centres, a silylation, an addition to an oxo or a transfer of O.", "In 47 random cases with a rate, most of them small, a separate search from other random starts gave one over ten times higher in 1 (2%), by 300,000 times, and over ten times lower in 2.", "DFT refines only the potential's lowest saddle for a stage, unless that fails. "], "molecules": {"RuCl4": {"spin": "singlet", "other_spins_over_it_kJ_mol": {"quintet": {"ωB97M-V": 25.2, "PW6B95-D3(BJ)": 20.9, "PBE0-D3(BJ)": 6.1, "r²SCAN-D4": -11.8}, "triplet": {"ωB97M-V": 33.0, "PW6B95-D3(BJ)": 28.4, "PBE0-D3(BJ)": 22.0, "r²SCAN-D4": 18.0}}, "reacting_bonds": ["Ru–Cl 2.16 Å, order 1.10"], "charges_e": ["Ru +0.51"], "dipole_D": 0.01, "symmetry_number": 12}, "GeH4": {"spin": "singlet", "reacting_bonds": ["Ge–H 1.53 Å, order 0.96"], "charges_e": ["Ge +0.24"], "dipole_D": 0.0, "symmetry_number": 12}, "RuHCl3": {"spin": "singlet", "other_spins_over_it_kJ_mol": {"triplet": {"ωB97M-V": 3.0, "PW6B95-D3(BJ)": 1.9, "PBE0-D3(BJ)": -4.0, "r²SCAN-D4": -6.3}}, "reacting_bonds": ["Ru–H 1.52 Å, order 0.95"], "charges_e": ["Ru +0.44"], "dipole_D": 0.09, "symmetry_number": 3}, "GeH3Cl": {"spin": "singlet", "reacting_bonds": ["Ge–Cl 2.15 Å, order 1.01"], "charges_e": ["Ge +0.33"], "dipole_D": 2.04, "symmetry_number": 3}}, "reaction_enthalpy_at_298_K_kJ_mol": {"ωB97M-V": -52.1, "PW6B95-D3(BJ)": -43.1, "PBE0-D3(BJ)": -45.8, "r²SCAN-D4": -34.9, "CCSD(T)": -54.9, "range": "20.0 kJ/mol, 43% of their mean size", "signs": "agree"}, "of_which_zero_point_kJ_mol": 4.5, "reaction_entropy_at_298_K_J_mol_K": 24.0, "ωB97M-V_reaction_free_energy_at_1_bar_kJ_mol": {"100 °C": -61.4, "200 °C": -64.4, "300 °C": -67.5, "400 °C": -70.6}, "paths": [{"whole_spin": "singlet", "tries": 192, "path": "The lowest found. A lower one may exist.", "stages": [{"saddle_between": "the reactants' complex and the products' complex, by descents in DFT", "imaginary_mode_cm-1": "113i", "enthalpy_over_the_free_reactants_at_298_K_kJ_mol": {"ωB97M-V": 64.4, "PW6B95-D3(BJ)": 55.4, "PBE0-D3(BJ)": 47.1, "r²SCAN-D4": 42.1, "range": "22.3 kJ/mol, 43% of their mean size", "signs": "agree"}, "of_which_zero_point_kJ_mol": 7.4, "entropy_at_298_K_J_mol_K": -140.8, "parting": ["Ru–Cl 2.32 Å, order 0.90", "Ge–H 1.78 Å, order 0.31"], "forming": ["Ru–H 1.60 Å, order 0.63", "Ge–Cl 2.86 Å, order 0.16"], "other_bonds_between_the_two": ["Ru–Ge 2.77 Å, order 0.35"], "charge_on_the_first_reactants_atoms_e": -0.2, "spin_on_them": 0.04, "structure_Å": "Ru 0.00 0.00 0.00; Cl -2.11 -0.20 -0.65; Cl -0.28 -0.41 2.27; Cl 0.89 0.04 -2.04; Cl 1.12 1.81 0.69; Ge -0.83 -2.59 0.50; H 0.45 -1.53 -0.12; H 0.25 -3.32 1.30; H -2.14 -2.37 1.24; H -1.02 -3.20 -0.90"}]}], "rates": {"°C": [100, 200, 300, 400], "log10_rate_constant_cm3_per_molecule_and_s": {"ωB97M-V": [-22.8, -20.7, -19.2, -18.2], "PW6B95-D3(BJ)": [-21.5, -19.7, -18.4, -17.5], "PBE0-D3(BJ)": [-20.4, -18.7, -17.7, -16.9], "r²SCAN-D4": [-19.6, -18.2, -17.2, -16.5], "range": [3.2, 2.5, 2.0, 1.7]}, "ωB97M-V_log10_chance_per_collision": [-13.2, -11.2, -9.8, -8.8], "ωB97M-V_limited_at_300_°C_by": "a saddle", "ωB97M-V_tunnelling_factor_at_the_highest_saddle": [1.0, 1.0, 1.0, 1.0]}, "doubts": ["Some of these results are doubtful; see the notes after them."], "notes_on_the_results": {"doubts": ["RuCl4 is lower as a quintet in r²SCAN-D4 (12 kJ/mol), but every method's values are for the singlet.", "RuHCl3 is lower as a triplet in PBE0-D3(BJ) (4 kJ/mol) and r²SCAN-D4 (6 kJ/mol), but every method's values are for the singlet.", "The singlet saddle mixes spins (⟨S²⟩ is 1.00 in ωB97M-V, for 0), so one determinant describes it poorly, and nothing was projected out."]}, "run_times": ["search over shapes, conformers and spins, with the learned potential OrbMol-v2, 4 runs (5 atoms): 10 to 31 s each on 4 vCPUs (AMD EPYC, Intel Xeon).", "ωB97X-D3(BJ) relaxations and vibrations, and single points in four functionals, in PySCF, 2 runs (5 atoms): 2,444 to 3,400 s each on 16 vCPUs (AMD EPYC).", "ωB97X-D3(BJ) relaxations and vibrations, and single points in four functionals, in PySCF, 2 runs (5 atoms): 24 to 82 s each on 4 vCPUs (AMD EPYC).", "search for a reaction's path, with the learned potential OrbMol-v2, 2 runs (10 atoms): 166 to 317 s each on 16 vCPUs (AMD EPYC).", "ωB97X-D3(BJ) saddle search and vibrations, and single points in four functionals, in PySCF (10 atoms): 8,942 s on 8 vCPUs (Intel Xeon).", "CCSD(T) in a triple-zeta basis, and MP2 in that and a quadruple-zeta one, in PySCF, 2 runs (5 atoms): 322 to 392 s each on 8 vCPUs (AMD EPYC).", "CCSD(T) in a triple-zeta basis, and MP2 in that and a quadruple-zeta one, in PySCF, 2 runs (5 atoms): 41 to 44 s each on 4 vCPUs (AMD EPYC)."]}